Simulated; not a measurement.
{"series": "Thermal ALD from TiBr4 and SiH4", "what_changes": "the film or its face", "about": "These values are gathered from the members' own records, and the series may have further members that aren't given here. A pair of members is compared in the methods that have both. The methods disagree on it if two put it in opposite orders, each by more than any stated margin, and it's otherwise too close to tell if one is within that margin. Signs are counted likewise. A percentage is null where the mean size is within the margin. Agreement between methods doesn't show that they're right.", "quantities": [{"quantity": "the lowest temperature at which the film grows, limited or not, in K", "methods_and_checks": ["Our own mean-field simulations of thermal ALD on one face of the film, every 25 °C from 50 to 650 °C, with rate constants from plane-wave DFT: rev-vdW-DF2's structures and vibrations, and each functional's single points. The model has only the film's own surface and buries free carbon only where a quantity says so, so it can miss the decomposition that ends a real window. It assumes that by-products never return, so that an uphill cycle can run, that a dose of Si or B limits itself, and that just one layer of a compound film can react in a cycle, and mixes freely. It also assumes that H and a co-reactant's own species don't crowd the precursor's, though in DFT's layers they do. Many windows rest on that, so a note gives rev-vdW-DF2's value with shared crowding where it differs. Each cycle has its own list of steps, whose choice can change a carbon-bearing precursor's growth hundreds of times, and decide whether there is any. A full layer can jam, since a step's products need their whole size in it, which can give a false lack of growth. Growth counts as the film's where it's near its composition, the precursor doesn't go on depositing with its residues, and no one foreign solid stays favoured, with over one atom a nm² of its foreign elements on the face, through all the doses (in unlimited growth, the precursor's) of the last cycle, or of most of the last ones where they swing. One usually is after some dose, so a real film may be impure. Growth doesn't count as self-limited where a longer dose of the precursor, or of a co-reactant with Al or Zn, was found to raise the deposit steeply, to several layers. All four functionals put every checked deposition from a halide, a carbonyl or RuO4 too far uphill, by about half of its enthalpy's mean size, so a lack of growth, or etching, may be false even where they agree. This model missed our pass mark against published processes (70% of each outcome right, and temperatures within 50 K, better than guessing their median and 75% in order). So did an earlier version, whose cases guided its changes. It ran at its own doses, on flat faces, and is fitted to no case, but wasn't built blind to any. Growth counted, self-limited or not, at any temperature that the paper tried, unless one foreign solid stayed favoured. The figures are rev-vdW-DF2's. Its new cases are too few for a pass. Of 6 processes that grew the metal, it grew it in 3, but all of those are just old cases with one more dose. In 6 that grew an oxide or a nitride, it grew no metal, but nothing else either. For 7 precursors, its temperatures of decomposition were a mean 219 K from the published ones (42% of the absolute temperature; +162 K with its sign), or 120 K (23%; +40 K) if their carbon can become graphite, against 85 K for guessing their median. Many of the published ones are only upper bounds, and one is disputed. On the old cases, which are no test of the changes, it grew the metal in 19 of the 24 that did (RPBE in 4, and rev-vdW-DF2 in 2 if every adsorbate crowds every other), and wrongly in 3 of the 11 that didn't. It was off by 78 K (16%; +58 K) in 18 lowest reported temperatures of growth, against 47 K for guessing, and by 267 K (50%; +255 K) in 8 of decomposition, or 126 K (24%; +37 K) with graphite, against 86 K. Temperatures outside 50 to 650 °C count as those ends, and without graphite 9 of the 15 precursors didn't decompose below 650 °C. Most of the processes that grew the metal burn the ligands of Ru, Rh or Ir, and none confirms the model's growth from a chloride, or of a silicide or an aluminide. The model also missed our pass mark on published processes for Co, Cu, Ni, Pt, W and four nitrides, with no silicide or aluminide among them. They were listed beforehand, but the model was then changed after runs on closely related cycles, and a few weren't calculated. In rev-vdW-DF2 it grew the metal in 13 of 15 that did (7 if every adsorbate crowds every other, and 4 in RPBE), though two of those were only a Cu precursor's own decomposition. The count stayed at 13 until more of nitrogen's steps were added, which made it 14, but that came after these results had been seen, so the gain is no test. It grew the metal in just 2 of 12 more that had been set aside as poorer tests. It grew a conducting nitride in 2 of 10 that did, and only from 450 °C. Of 28 that gave an oxide, another nitride or nothing, it wrongly grew the conductor in 11 (4 with that crowding), and nothing in 14. With O₂ or O₃ as the only co-reactant, all 12 processes of Co, Cu, Ni and W really gave oxides, but it gave the metal in 7. It was off by a mean 122 K (23% of the absolute temperature; +89 K with its sign) in 11 lowest reported temperatures of growth, most of all on the nitrides, against 79 K for guessing their median. In 11 temperatures of decomposition, many only bounds and none on Cu or Ni, it was off by 264 K (51%; +264 K), or 135 K (26%; +84 K) with graphite, against 66 K. Those figures count as 650 °C the 2 that didn't grow below that, and the 7 that didn't decompose (1 with graphite)."], "members": [{"member": "C49-TiSi₂(021)", "note": "None up to 923 K in RPBE. With shared crowding, 623 K. ", "rev-vdW-DF2": 523.0, "r²SCAN+rVV10": 598.0, "optB88-vdW": 523.0}, {"member": "C54-TiSi₂(111)", "note": "None up to 923 K in RPBE. With shared crowding, none. Near or below the simulated amounts of Si*, DFT's layers rebuild the face or react, so their saturation is unsure, and a real face may go on reacting.", "rev-vdW-DF2": 373.0, "r²SCAN+rVV10": 373.0, "optB88-vdW": 498.0}, {"member": "C54-TiSi₂(131)", "note": "With shared crowding, 723 K. Up to 400 °C the film is etched as TiBr3 in only some functionals (400 °C in RPBE), so that may be their error. Near or below the simulated amounts of Si*, DFT's layers rebuild the face or react, so their saturation is unsure, and a real face may go on reacting.", "rev-vdW-DF2": 673.0, "r²SCAN+rVV10": 798.0, "optB88-vdW": 673.0, "RPBE": 573.0}, {"member": "TiSi(210)", "note": "None up to 923 K in rev-vdW-DF2, r²SCAN+rVV10, optB88-vdW and RPBE. "}], "agreement": {"all methods but RPBE": {"on_each_member's_sign": {"agree": 3, "disagree": 0}, "on_each_pair's_order": {"agree": 2, "disagree": 0, "too_close_to_tell": 1}}, "all methods": {"on_each_member's_sign": {"agree": 3, "disagree": 0}, "on_each_pair's_order": {"agree": 2, "disagree": 0, "too_close_to_tell": 1}}, "r²SCAN+rVV10 against rev-vdW-DF2": {"on_each_member's_sign": {"agree": 3, "disagree": 0}, "on_each_pair's_order": {"agree": 3, "disagree": 0}, "mean_difference": 66.7, "mean_absolute_difference_as_percent_of_the_mean_size": 12.7, "mean_absolute_difference_in_changes_between_members_as_percent_of_their_mean_size": 41.7}, "optB88-vdW against rev-vdW-DF2": {"on_each_member's_sign": {"agree": 3, "disagree": 0}, "on_each_pair's_order": {"agree": 2, "disagree": 0, "too_close_to_tell": 1}, "mean_difference": 41.7, "mean_absolute_difference_as_percent_of_the_mean_size": 8.0, "mean_absolute_difference_in_changes_between_members_as_percent_of_their_mean_size": 41.7}}}, {"quantity": "the width of the film's window of self-limited growth up to 400 °C, in K (25 for each temperature in it)", "methods_and_checks": ["Our own mean-field simulations of thermal ALD on one face of the film, every 25 °C from 50 to 650 °C, with rate constants from plane-wave DFT: rev-vdW-DF2's structures and vibrations, and each functional's single points. The model has only the film's own surface and buries free carbon only where a quantity says so, so it can miss the decomposition that ends a real window. It assumes that by-products never return, so that an uphill cycle can run, that a dose of Si or B limits itself, and that just one layer of a compound film can react in a cycle, and mixes freely. It also assumes that H and a co-reactant's own species don't crowd the precursor's, though in DFT's layers they do. Many windows rest on that, so a note gives rev-vdW-DF2's value with shared crowding where it differs. Each cycle has its own list of steps, whose choice can change a carbon-bearing precursor's growth hundreds of times, and decide whether there is any. A full layer can jam, since a step's products need their whole size in it, which can give a false lack of growth. Growth counts as the film's where it's near its composition, the precursor doesn't go on depositing with its residues, and no one foreign solid stays favoured, with over one atom a nm² of its foreign elements on the face, through all the doses (in unlimited growth, the precursor's) of the last cycle, or of most of the last ones where they swing. One usually is after some dose, so a real film may be impure. Growth doesn't count as self-limited where a longer dose of the precursor, or of a co-reactant with Al or Zn, was found to raise the deposit steeply, to several layers. All four functionals put every checked deposition from a halide, a carbonyl or RuO4 too far uphill, by about half of its enthalpy's mean size, so a lack of growth, or etching, may be false even where they agree. This model missed our pass mark against published processes (70% of each outcome right, and temperatures within 50 K, better than guessing their median and 75% in order). So did an earlier version, whose cases guided its changes. It ran at its own doses, on flat faces, and is fitted to no case, but wasn't built blind to any. Growth counted, self-limited or not, at any temperature that the paper tried, unless one foreign solid stayed favoured. The figures are rev-vdW-DF2's. Its new cases are too few for a pass. Of 6 processes that grew the metal, it grew it in 3, but all of those are just old cases with one more dose. In 6 that grew an oxide or a nitride, it grew no metal, but nothing else either. For 7 precursors, its temperatures of decomposition were a mean 219 K from the published ones (42% of the absolute temperature; +162 K with its sign), or 120 K (23%; +40 K) if their carbon can become graphite, against 85 K for guessing their median. Many of the published ones are only upper bounds, and one is disputed. On the old cases, which are no test of the changes, it grew the metal in 19 of the 24 that did (RPBE in 4, and rev-vdW-DF2 in 2 if every adsorbate crowds every other), and wrongly in 3 of the 11 that didn't. It was off by 78 K (16%; +58 K) in 18 lowest reported temperatures of growth, against 47 K for guessing, and by 267 K (50%; +255 K) in 8 of decomposition, or 126 K (24%; +37 K) with graphite, against 86 K. Temperatures outside 50 to 650 °C count as those ends, and without graphite 9 of the 15 precursors didn't decompose below 650 °C. Most of the processes that grew the metal burn the ligands of Ru, Rh or Ir, and none confirms the model's growth from a chloride, or of a silicide or an aluminide. The model also missed our pass mark on published processes for Co, Cu, Ni, Pt, W and four nitrides, with no silicide or aluminide among them. They were listed beforehand, but the model was then changed after runs on closely related cycles, and a few weren't calculated. In rev-vdW-DF2 it grew the metal in 13 of 15 that did (7 if every adsorbate crowds every other, and 4 in RPBE), though two of those were only a Cu precursor's own decomposition. The count stayed at 13 until more of nitrogen's steps were added, which made it 14, but that came after these results had been seen, so the gain is no test. It grew the metal in just 2 of 12 more that had been set aside as poorer tests. It grew a conducting nitride in 2 of 10 that did, and only from 450 °C. Of 28 that gave an oxide, another nitride or nothing, it wrongly grew the conductor in 11 (4 with that crowding), and nothing in 14. With O₂ or O₃ as the only co-reactant, all 12 processes of Co, Cu, Ni and W really gave oxides, but it gave the metal in 7. It was off by a mean 122 K (23% of the absolute temperature; +89 K with its sign) in 11 lowest reported temperatures of growth, most of all on the nitrides, against 79 K for guessing their median. In 11 temperatures of decomposition, many only bounds and none on Cu or Ni, it was off by 264 K (51%; +264 K), or 135 K (26%; +84 K) with graphite, against 66 K. Those figures count as 650 °C the 2 that didn't grow below that, and the 7 that didn't decompose (1 with graphite)."], "members": [{"member": "C49-TiSi₂(021)", "note": "With shared crowding, 75 K. ", "RPBE": 0.0}, {"member": "C54-TiSi₂(111)", "note": "With shared crowding, 0 K. Near or below the simulated amounts of Si*, DFT's layers rebuild the face or react, so their saturation is unsure, and a real face may go on reacting.", "RPBE": 0.0}, {"member": "C54-TiSi₂(131)", "note": "With shared crowding, 0 K. Up to 400 °C the film is etched as TiBr3 in only some functionals (400 °C in RPBE), so that may be their error. Near or below the simulated amounts of Si*, DFT's layers rebuild the face or react, so their saturation is unsure, and a real face may go on reacting.", "r²SCAN+rVV10": 0.0}, {"member": "TiSi(210)", "rev-vdW-DF2": 0.0, "r²SCAN+rVV10": 0.0, "optB88-vdW": 0.0, "RPBE": 0.0}]}]}